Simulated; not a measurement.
{"material": "P6₃/mmc Sr(0001) on Pnnm Bi₂O₂S(110)", "family": "metals on semiconductors and insulators", "design": {"substrate": "Bi2O2S", "film": "Sr", "fit": 1}, "method": "Our DFT code. r²SCAN+rVV10 with PAW at 480 eV and a dipole correction, on two stoichiometric slabs that meet at one interface, in vacuum. A metal's slab is about 12 Å thick, and another's about 18 to 22 Å, or less in the densest crystals. The learned potential PET-MAD, with D3, thins the strained film, relaxes each slab's far face, and searches the placings of a few stored endings. It moves a magnetic metal, and some other magnets, only as a whole, and those thin as a usual metal does. For up to three pairs of endings, DFT then relaxes up to 6 Å on each side of the interface, with the rest of the film rigid, and the same atoms of each slab alone. The values are those of the pair with the highest work of separation less the cost of its two cuts, which is the potential's less what the bare slabs gain in DFT. Band edges are the unstrained bulk crystals' in HSE06, plus spin–orbit shifts from r²SCAN in VASP where an element is as heavy as Cu (in a magnet, only with Se, Br, Te or I). They are lined up by the atoms' potentials in each slab's middle, and followed to the interface along any field there. Where a metal's carriers enter r²SCAN's own bands, they are read just behind the relaxed atoms. The crystals were relaxed once beforehand in VASP's r²SCAN+rVV10, and PET-MAD ranked their faces.", "check_against_measurements": {"summary": "The barriers were compared with published measurements on 249 pairs, whatever face was measured and with a pair's two barriers related by its measured gap, and were 0.45 eV off for electrons and 0.53 for holes (root mean square), with the largest misses on wide gaps. Their differences between two substrates under one metal beat predicting none, though for electrons only narrowly without the gaps of over 5 eV, but those between two metals on one substrate didn't: they were 0.44 eV off against 0.38, though 70% of those measured at 0.2 eV or more had the right sign. The works were compared with those of 62 pairs, mostly from liquid drops on ceramics or glass and then raised by 28% (the median by which the solid metals' calculated surface energies exceed their liquids' measured surface tensions), and were 0.76 J/m² too high on average, most of all on nitrides, SiC and diamond, and their differences were worse than predicting none (1.04 against 0.54 J/m²). The dipole is unchecked. Where two metals' barriers were calculated to differ by 0.65 eV or more, the measured difference was typically a third of that, so a ranking of metals is the calculation's, and may not hold in real contacts. The 25 electron barriers that were calculated at 0.6 eV or less, with 1.5 eV or more for holes, were 0.5 eV too low on average. About a fifth of the library was added after this comparison: most of its magnets, ordered alloys and semimetals, every crystal of over 24 atoms, and those with Pr, Nd or a noble gas. Eleven electron barriers with those metals, seven of them Cr's, were then 0.77 eV off, or 0.43 without Cr on BN, which was 2.2 eV too low. Three more were stopped unfinished.", "properties": {"electron barrier": {"bar": "missed, with an error in a change of substrate of 0.63 eV, against a bar of 0.40 and 1.31 for predicting no change", "least_change_taken_as_resolved": "0.65 eV"}, "hole barrier": {"bar": "missed, with an error in a change of substrate of 0.80 eV, against a bar of 0.40 and 1.71 for predicting no change", "least_change_taken_as_resolved": "0.8 eV"}}, "failed": {"a barrier's change between two metals on one substrate": "an error of 0.44 eV, against a bar of 0.40 and 0.38 for predicting no change", "work of separation": "an error in a change of 1.04 J/m², against a bar of 0.45 and 0.54 for predicting no change"}}, "known_limit": "Against measurements of liquid metals on crystals with a gap, this method's works of separation did worse than predicting no change. They are those of ideal, clean faces, and can be many times the measured ones, above all on diamond, SiC and nitrides.", "no_result": "In the learned potential PET-MAD the two crystals' atoms mix at once, so the search found no abrupt interface.", "run_times": ["r²SCAN+rVV10 potentials and edges of a bulk crystal in our DFT code (10 atoms): 5 s on 16 vCPUs (AMD EPYC).", "HSE06 band edges of a bulk crystal in our DFT code (10 atoms): 12 s on 16 vCPUs (AMD EPYC)."]}